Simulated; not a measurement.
{"formula": "UTeO6", "space_group": "P2_1/c", "property": "effective masses", "method": {"name": "r²SCAN without spin–orbit coupling or phonons, as the bare bands' conductivity masses, averaged over each edge's carriers at 300 K", "program": "The DFT code and BoltzTraP2 26.3.1"}, "notes": ["A carrier's mass is the harmonic mean over directions.", "The distance to the next band is the least at one k-point, among the states within 0.1 eV of the edge.", "Values are capped at 50 mₑ. A heavier mass is only rough, and the interpolation's noise can make it far too light.", "In reality an actinide's 5f bands are much changed by spin–orbit coupling and by correlation, which are left out, so the figures for any edge that is made of them are only a rough guide.", "Coordinates of k are in the reciprocal axes of the conventional cell.", "The remaining notes are on the crystal's structure and ground state.", "Where empty 5f levels set the gap, that in r²SCAN can be far narrower than a hybrid functional's, and we haven't tested it against measurement.", "With spin–orbit coupling a gap in r²SCAN is usually too narrow, so it needn't be nearer the real one than the gap without."], "caution": "Some of these results are doubtful; see the notes after them.", "structure": {"cell": {"a": 5.434, "b": 5.569, "c": 9.481, "beta": 124.93}, "sites": [["U", "2a", 0, 0, 0], ["Te", "2d", 0.5, 0, 0.5], ["O", "4e", 0.1803, 0.0108, 0.2601], ["O", "4e", 0.2626, 0.7047, 0.0401], ["O", "4e", 0.3374, 0.2244, 0.0395]], "relaxed_in": "r²SCAN", "starting_structure": "a guess, made by putting other elements into another crystal's structure, and relaxing or resizing it with learned potentials"}, "values": {"electron_mass_mₑ": "over 50", "electron_masses_by_direction_mₑ": {"at 24° from the normal to the bc plane": "over 50", "along b": "over 50", "at 5° from [10−1]": "over 50"}, "electron_density_of_states_mass_mₑ": "over 50", "conduction_bottom_at": "Γ", "distance_to_the_next_conduction_band_eV": 0.0, "hole_mass_mₑ": 1.8, "hole_masses_by_direction_mₑ": {"at 23° from [101]": 1.6, "along b": 1.8, "at 13° from [10−1]": 2.1}, "hole_density_of_states_mass_mₑ": 1.6, "effective_density_of_valence_states_at_300_K_per_cm3": 5.2e+19, "valence_top_at": "zone-boundary point k = (0.5, 0, 0)", "distance_to_the_next_valence_band_eV": 0.07}, "ground_state": {"method": "r²SCAN", "program": "dft", "energy_above_hull_meV_per_atom": 0, "magnetic_order": "none"}, "notes_on_the_results": {"notes": ["The conduction band comes within 0.02 eV of its bottom at the zone-boundary point k = (0.5, 0, 0) too.", "Electrons, whose edge lies at Γ: 720 mₑ at 24° from the normal to the bc plane, 800 along b and 2500 at 5° from [10−1], with a harmonic mean of 990. Their band comes within 0.02 eV of that edge at the zone-boundary point k = (0.5, 0, 0), where the gap counts as direct. Their density-of-states mass, with all bands and valleys, is 52 mₑ. At the edge's own wavevector, the next band lies 0.02 eV higher. Among the states within 0.1 eV of the edge, that vertical distance falls to zero.", "HSE06 puts the conduction bottom at zone-boundary point k = (0, 0.5, 0.5), so the electrons' masses may differ from these."], "on_the_method": {"known_error": "We have no test on bands as narrow as its electrons', whose masses depend strongly on the functional, and whose real carriers often hop as small polarons."}}, "run_times": {"this_property": ["r²SCAN single point with band energies, 5 runs (16 atoms, 36 k-points): from 8 s (bands at 67 k-points) to 28 s (bands at 290 k-points) on 16 vCPUs (AMD EPYC), summing to 78 s.", "BoltzTraP2, band interpolation and Boltzmann transport (16 atoms, 10 bands, 507 irreducible k-points): 8 s on 4 vCPUs (AMD EPYC).", "Together these used 21 vCPU-minutes."]}}